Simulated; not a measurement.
{"what": "One Ar atom of 50 eV hits Si(100)-(2×1), with one H on each dimer atom, along the normal, as an ion from a plasma would", "aimed_at": "a point 0.1 Å from the highest Si atom", "series": "Other records change one of the energy, the projectile, the angle, the aim and the surface.", "method": "Born–Oppenheimer dynamics on r²SCAN forces from plane-wave PAW DFT in VASP, at a cutoff of 400 eV, with the PAW files Si_GW, H_GW and Ar_GW, the Γ point, Gaussian smearing of 0.08 eV and no dipole correction. Our script moved the atoms by velocity Verlet, with a varying time step. The slab was relaxed in r²SCAN, to forces of 0.04 eV/Å, and starts at rest, with no thermal or zero-point motion. The Ar arrives as a neutral atom with 50 eV far from the surface, and stands for an ion that has been neutralised on its way in. The atoms at the slab's back are on weak springs, with friction and a mass of at least 16 daltons, so that they take up the shock as a deep solid would. Atoms over 6.1 Å to the side of the first contact have a weaker friction, which takes up what would have spread sideways, unless the projectile has touched them or they're off their sites. Spin-polarised states are tried as atoms come loose. They're also tried every 70 steps while a bond is broken. From 324 fs on, up to 32 more trials come every four steps while a recoil of B, C, N, O, S, Se, Mo or W that has been torn from its bonds has no moment, or has come back with a high spin (when a lower one is tried), and up to 20 of them every ten steps while a bond is broken and there's no spin. A torn recoil counts as loose. If a trial's state is lower, and the atom or group that gains the moment is loose, that gets the difference back as motion, having been pulled back by too high a state. Otherwise the difference is lost. Whatever comes clear of the slab is taken out of the cell, and its energy is corrected for the rest of its way by calculating it and the slab apart. The run ends 60 fs after the last atom had 1 eV or was on its way out, or at a limit of time or steps. It goes on for up to 510 fs after the hardest collision while a halogen, or a projectile heavier than He, is driven in and most of the energy is potential, since it may then rebound. This one reached its limit at 324 fs, and was continued while something was on its way out, for up to half as long again. If a bond has changed, an atom other than H is over 2 Å from its place, or the slab has gained or lost an atom, it's then relaxed with its back held, which is a sudden quench. Any fall to another spin state that VASP made by itself, between trials, counts in the total's error.", "surface": "The slab was cut from the bulk crystal, with 7 atomic layers and an H-capped back. The lowest 2 layers and their H are held. This is the flat monohydride, whereas a wafer that was last cleaned in HF is rougher and richer in H. For this impact it was repeated sideways, to 2 times the area and thickened by 2.7 Å of its crystal. The cell is Si₁₄₄H₄₈, over 236 Å², and 13.1 Å thick. Here only 64 atoms count as its back, and the rest are free.", "known_errors": "This is one trajectory, and no yield or mean. The first collision changes smoothly with the aim and the energy, but what leaves and what damage stays can change wholly with a shift of a few tenths of an Å, as a real surface's vibrations would bring. The surface is undamaged, where one under a plasma is soon disordered. The electrons stay in their ground state, so an ion's neutralisation energy and any heating of the electrons are left out. Along the part of its path that lies no more than 1 Å outside the slab, Lindhard and Scharff's formula puts the projectile's loss to them at 0.9 eV (2% of its energy), which is only a rough guide for so slow an atom. The usual cells' sizes and frictions were tested with the learned potential NEP89 and a ZBL repulsion, on 780 impacts of Ar at 25 to 75 eV on 13 surfaces, against cells of about 800 to 1,500 atoms, which for the amorphous ones were wider but no deeper. The projectile's fate was the same in 97%, and the energy that it kept differed by a mean 0.4% of the impact's. Where either cell lost an atom off its top, both lost as many in about 70%. The counts of broken bonds differed by 28% of their mean. This sort of impact hasn't been checked against measurements.", "doubts": ["Some of these results are doubtful; see the notes after them."], "depths": "Depths count down from the host's top, which is the highest atom of its own elements in the slab at rest, outside any loose molecule, and are negative above that. Bonds are judged by distance.", "first_atoms_near_the_line_of_flight_in_r²SCAN": [{"atom": "H", "depth_Å": -1.39, "off_the_line_by_Å": 0.58, "bonded_to": "1 Si", "its_shortest_bond_Å": 1.49, "Bader_charge_e": -0.62}, {"atom": "Si", "depth_Å": 0.01, "off_the_line_by_Å": 0.1, "bonded_to": "3 Si and 1 H", "its_shortest_bond_Å": 1.49, "Bader_charge_e": 0.57}, {"atom": "Si", "depth_Å": 1.22, "off_the_line_by_Å": 1.94, "bonded_to": "4 Si", "its_shortest_bond_Å": 2.35}, {"atom": "Si", "depth_Å": 4.03, "off_the_line_by_Å": 1.17, "bonded_to": "4 Si", "its_shortest_bond_Å": 2.33}], "outcome_in_r²SCAN": "The Ar is reflected, and keeps 1.03 eV (2.1% of its energy). Nothing else leaves within 421 fs. Once relaxed, atoms of the slab that have moved by over 1 Å: 1 Si and 1 H (the deepest began level with the host's top). The furthest move is 9.30 Å. Bonds between its remaining atoms that are broken: 2 Si–Si and 1 Si–H. New ones: 6 Si–Si (2.39 to 2.69 Å). Still in the cell, but no longer within a bond's length of the slab: H.", "the_trajectory_in_r²SCAN": {"fs": 421, "steps": 445, "the_projectile's_greatest_depth_Å": 0.13, "its_closest_approaches_Å": {"H": 1.57, "Si": 1.39}, "falls_to_a_lower_electronic_state": ["0.23 eV at 62 fs", "0.05 eV at 347 fs"], "what_came_clear": [{"what": "Ar", "through": "the top", "clear_after_fs": 421, "kinetic_energy_far_away_eV": 1.03, "degrees_from_the_normal": 25, "turned_by_degrees": 155, "cost_of_the_rest_of_its_way_when_taken_out_eV": 0.01}], "greatest_kinetic_energy_of_one_of_the_slab's_atoms_eV": {"Si": {"in_the_trajectory": 34.91, "from_a_head-on_collision_of_two_free_atoms": 48.48}, "H": {"in_the_trajectory": 4.61, "from_a_head-on_collision_of_two_free_atoms": 4.8}}, "where_the_energy_is_at_the_end_eV": {"the_motion_of_all_that_left": 1.03, "the_motion_of_all_that_stayed": 7.81, "potential_energy": 17.52, "taken_up_by_friction": 23.02, "lost_in_changes_of_electronic_state": 0.28, "lost_by_the_total's_error": 0.33}, "some_steps": {"columns": ["fs", "the projectile's depth, Å", "its kinetic energy, eV", "its nearest atom, Å", "the slab's kinetic energy, eV", "the potential energy, eV"], "rows": [[0.8, -4.32, 50.0, "H 2.98", 0.0, 0.0], [5.0, -3.67, 49.88, "H 2.36", 0.0, 0.13], [9.2, -3.02, 48.91, "H 1.81", 0.07, 1.03], [13.5, -2.37, 44.99, "H 1.57", 1.29, 3.75], [17.9, -1.74, 39.31, "Si 1.82", 5.0, 5.69], [23.0, -1.12, 17.94, "Si 1.40", 12.16, 19.92], [23.5, -1.08, 15.01, "Si 1.39", 14.67, 20.34], [40.5, -0.53, 0.81, "H 2.35", 33.73, 15.45], [161.1, 0.13, 0.15, "H 3.11", 8.76, 27.59], [272.1, -0.99, 0.95, "H 3.14", 9.65, 19.95], [328.0, -2.06, 1.03, "H 2.70", 9.36, 18.62], [412.6, -3.75, 1.04, "H 3.26", 8.5, 17.07]]}}, "the_hardest_collision": {"about": "The step with the greatest force on the projectile, before anything had left. Its potential energy counts from the slab at rest and the projectile far away, and is a single point in each method on r²SCAN's structures. ", "fs": 23.5, "depth_Å": -1.08, "nearest_atom": "Si", "distance_Å": 1.39, "r²SCAN_force_eV_per_Å": 67.0, "the_projectile's_kinetic_energy_eV": 15.01, "potential_energy_eV": {"r²SCAN": 20.34, "r²SCAN+rVV10": 20.17, "PBEsol": 19.5, "RPBE": 20.8}, "the_methods'_spread": "1.30 eV, which is 3% of the impact's energy"}, "afterwards": {"about": "The slab was relaxed in r²SCAN to forces of 0.06 eV/Å, which can leave a few tenths of an eV of strain. The lasting energy is that of this slab, and of each atom or group that was taken out, relaxed and at rest, over the untouched slab's and the free projectile's. The other methods' are single points on r²SCAN's structures. One k-point couples the damage to its periodic images, so each method's value includes +0.50 eV, by which a shifted 2×2 mesh changes r²SCAN's on the same structures.", "lasting_energy_eV (negative is downhill)": {"r²SCAN": 8.04, "r²SCAN+rVV10": 7.92, "PBEsol": 6.77, "RPBE": 7.51}, "methods_on_its_sign": "they agree", "starting_places_with_no_like_atom_within_1_Å": "1 Si and 1 H", "net_moment_before_and_after_μB": [0.0, 2.0], "the_furthest_moves_of_over_1_Å": ["H from -0.47 0.34 1.39 to -6.02 3.20 -5.51", "Si from -0.09 -0.03 -0.01 to -2.02 -0.95 -3.75"]}, "starting_structure": {"about": "36 atoms at and beneath the first contact, relaxed in r²SCAN. All places are in Cartesian Å, with x and y from the aim, and z from the host's top. The line of flight crosses x = y = 0 at z = -0.01.", "cell": [[10.872, 10.872, 0.0], [-10.872, 10.872, 0.0], [0.0, 0.0, 27.1]], "r²SCAN_gap_on_these_k-points_eV": 1.33, "atoms": ["H -0.47 0.34 1.39", "H 1.98 -2.11 1.40", "H 2.25 3.06 1.39", "H -3.19 -2.38 1.39", "H 4.70 0.61 1.40", "H -3.45 3.32 1.40", "H -0.73 -4.83 1.40", "Si 1.61 -1.74 0.00", "Si 4.33 0.98 0.00", "Si -1.11 -4.45 0.00", "Si -3.83 3.70 0.00", "Si -0.09 -0.03 -0.01", "Si 2.62 2.68 -0.01", "Si -2.81 -2.75 -0.01", "Si 3.40 -0.81 -1.21", "Si 0.68 -3.53 -1.21", "Si -2.04 4.63 -1.21", "Si -4.75 1.91 -1.21", "Si 0.84 1.75 -1.22", "Si -1.88 -0.96 -1.22", "Si 3.55 4.47 -1.22", "Si -4.60 -3.68 -1.22", "Si -0.60 3.19 -2.45", "Si -3.32 0.47 -2.45", "Si 4.83 -2.24 -2.45", "Si 2.11 -4.96 -2.45", "Si 2.12 0.47 -2.71", "Si -0.60 -2.25 -2.71", "Si -1.96 1.83 -3.84", "Si 0.76 4.55 -3.84", "Si -4.68 -0.89 -3.84", "Si 0.76 -0.89 -4.03", "Si 3.48 1.83 -4.03", "Si -1.95 -3.61 -4.03", "Si -0.63 0.50 -5.29", "Si 2.15 -2.28 -5.30"]}, "notes_on_the_results": {"doubts": ["The run reached its limit of steps at 324 fs, and was stopped at 421, so more might yet have happened."]}, "run_times": ["r²SCAN relaxation in VASP (192 atoms): 1,666 s on 32 vCPUs (AMD EPYC).", "single points of a free atom or molecule in VASP, in several spin states (r²SCAN) (1 atoms): 32 s on 16 vCPUs (AMD EPYC).", "a leg of a r²SCAN trajectory in VASP, 11 runs (193 atoms): 1,461 to 16,050 s each on 32 vCPUs (AMD EPYC, Intel Xeon).", "single points in VASP (r²SCAN, r²SCAN+rVV10, PBEsol, RPBE), 3 runs (192 to 193 atoms): 317 to 899 s each on 32 vCPUs (AMD EPYC).", "single points of a free atom or molecule in VASP, in several spin states (r²SCAN, r²SCAN+rVV10, PBEsol, RPBE) (1 atoms): 54 s on 16 vCPUs (AMD EPYC).", "r²SCAN relaxation in VASP, after an impact (192 atoms): 3,297 s on 32 vCPUs (AMD EPYC).", "single point in VASP (r²SCAN), 2 runs (192 atoms): 576 to 1,156 s each on 32 vCPUs (AMD EPYC, Intel Xeon).", "r²SCAN single point in VASP, with Bader's charges by critic2 (192 atoms): 299 s on 32 vCPUs (Intel Xeon)."]}